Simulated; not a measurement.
{"material": "Pnma SrHfO₃(010) on R-3m CuGaO₂(01-12)", "family": "junctions of semiconductors and insulators", "design": {"substrate": "CuGaO2", "film": "SrHfO3", "fit": 1}, "method": "One abrupt interface between two stoichiometric slabs in vacuum, at 0 K, with the film strained to the substrate. Indices are on the axes of each space group's standard setting. Each crystal was relaxed beforehand in r²SCAN+rVV10 in VASP. The learned potential PET-MAD ranked its faces and endings, and with D3 chose the arrangement, and but for magnetic metals and some other magnets set the film's thinning and inner displacements and each slab's far face, which DFT holds as they are. r²SCAN+rVV10 in our DFT code (PAW, 480 eV, dipole correction) relaxed up to 6 Å on each side of the interface, and the same atoms of each slab alone, for up to three pairs of endings. The values are those of the pair with the highest work of separation less the cost of its two cuts, which is the potential's less what the bare slabs gain in DFT. Band edges are those of the unstrained bulk crystals in HSE06, plus any spin–orbit shift from r²SCAN in VASP, lined up by the atoms' potentials in each slab's middle, and followed to the interface along any field there.", "check_against_measurements": {"summary": "The valence offsets were compared with published measurements on 103 pairs, whatever face was measured, and the conduction offsets on 40, many of them derived from measured gaps. They were 0.91 and 0.93 eV off (root mean square). Half of the valence offsets were within 0.38 eV, but 19 missed by over 1 eV, and the worst by 3.9 eV. Sorted afterwards, those with a face that is said to be made neutral by a partly filled plane, or with a warning of a field, did no better than predicting no change, and those with a gap of over 6 eV were about 1.2 eV off. The work and the dipole are unchecked. About a fifth of the library was added after this comparison: most of its magnets, ordered alloys and semimetals, every crystal of over 24 atoms, and those with Pr, Nd or a noble gas.", "properties": {"valence offset": {"bar": "missed, with a mean error in a change of 0.92 eV, against a bar of 0.35 and 1.76 for predicting no change", "least_change_taken_as_resolved": "0.95 eV"}, "conduction offset": {"bar": "missed, with a mean error in a change of 0.70 eV, against a bar of 0.35 and 1.42 for predicting no change", "least_change_taken_as_resolved": "0.95 eV"}}}, "known_limit": "Our DFT code often warns that a k-mesh, which is shifted off Γ, lacks the crystal's symmetry. For 107 bulk crystals with that warning, the HSE06 gaps were within 0.1 eV of VASP's. Its effect on the slabs is untested.", "warnings": ["Nothing tests how far the two crystals would react in time, or whether this interface could be grown. Other faces, endings or oxygen contents can give very different values."], "substrate": {"formula": "CuGaO2", "space_group": "R-3m", "lattice_lengths_A": [2.96, 2.96, 17.18], "face": "(01-12)", "cells_in_the_ending": 1, "outer_planes_before_relaxing": "O, CuGa at 0.5 Å, O at 1.1 Å, O at 2.5 Å", "on_the_relaxed_bare_face": "each element's outermost atom lies at a depth of 0.0 Å for O, 0.6 Å for Cu and 0.6 Å for Ga", "hse06_gap_eV": 2.44, "r2scan_rvv10_gap_without_spin_orbit_coupling_eV": 1.27, "spin_orbit_coupling_included": true, "bare_ionisation_energy_eV": 5.92, "bare_electron_affinity_eV": 3.48}, "film": {"formula": "SrHfO3", "space_group": "Pnma", "lattice_lengths_A": [5.779, 8.146, 5.761], "face": "(010)", "cells_in_the_ending": 1, "outer_planes_before_relaxing": "Hf₂O₂, O₂ at 0.6 Å, Sr₂O₂ at 2.3 Å", "on_the_relaxed_bare_face": "each element's outermost atom lies at a depth of 0.0 Å for O, 0.2 Å for Hf and 2.0 Å for Sr", "note": "The lattice lengths are the unstrained crystal's, and the bare levels the strained film's.", "hse06_gap_eV": 5.74, "r2scan_rvv10_gap_without_spin_orbit_coupling_eV": 4.77, "spin_orbit_coupling_included": true, "bare_ionisation_energy_eV": 6.82, "bare_electron_affinity_eV": 1.07}, "fit": "1 cell of SrHfO₃(010) on 2 of CuGaO₂(01-12), with [001] along [2-1-10], in 35.4 Å² and 122 atoms; the film is strained by +3.4% and +2.8% in the plane and −1.4% along its normal", "values": {"valence_offset_eV": -2.34, "conduction_offset_eV": 0.96, "work_of_separation_J_per_m2": 1.68, "shortest_distance_across_A": 1.97, "interface_dipole_eV": -1.45, "alignment": "straddling (type I), with the lower conduction edge in CuGaO₂ and the higher valence edge in CuGaO₂"}, "standard_errors": {}, "definitions": {"valence_offset_eV": "The film's valence edge less the substrate's.", "conduction_offset_eV": "The film's conduction edge less the substrate's.", "work_of_separation_J_per_m2": "The energy to part the interface into two relaxed slabs, with the film still strained.", "shortest_distance_across_A": "The shortest distance between an atom of the substrate and one of the film.", "interface_dipole_eV": "How far joining raises the film's levels against the substrate's, from where a common vacuum level puts them."}, "search": ["the learned potential PET-MAD, with D3's dispersion, relaxed 32 placings of 2 pairs of endings, and has a work of separation of 1.63 J/m² for this one", "CuGaO₂ ends, before relaxing and in one cell of its face, in O, CuGa at 0.5 Å, O at 1.1 Å, O at 2.5 Å", "SrHfO₃ ends, before relaxing and in one cell of its face, in Hf₂O₂, O₂ at 0.6 Å, Sr₂O₂ at 2.3 Å"], "other_endings": ["in the same DFT with SrHfO₃ ending in Sr₂O₂, Hf₂O₂ at 1.9 Å, O₂ at 2.3 Å, which ranks 0.59 J/m² behind: valence offset −2.01 eV, conduction offset +1.29 eV, dipole −2.33 eV and work of separation 1.09 J/m², with a bare ionisation energy of 5.60 eV for SrHfO₃ and O–Ga nearest across (its joined cell's furthest atom, of O, moved 0.46 Å)"], "bonding": "shortest distance across 1.97 Å (O–Ga, the film's atom first); contacts within 1.17 times their covalent radii and 0.7 Å of both atoms' shortest: O–Ga 5.7 per nm² at 1.97–2.08 Å, Hf–O 5.7 per nm² at 2.07–2.75 Å, Hf–Cu 2.8 per nm² at 2.88 Å", "structure": {"cell_A": [[5.92, 0.0, 0.0], [0.0, 5.976, 0.0], [0.0, 0.0, 53.76]], "symbols": "O Cu Ga O O Cu Ga O O Cu Ga O O Cu Ga O O Cu Ga O O Cu Ga O O Cu Ga O O Cu Ga O O Cu Ga O O Cu Ga O O Cu Ga O O Cu Ga O O Cu Ga O O Cu Ga O O Cu Ga O O Cu Ga O O Cu Ga O O Cu Ga O Sr Sr O O O O Hf Hf O O Sr Sr O O O O Hf Hf O O Sr Sr O O O O Hf Hf O O Sr Sr O O O O Hf Hf O O Sr Sr O O O O Hf Hf O O", "substrate_atoms": 72, "positions_from_the_learned_potential_A": [[5.92, 1.85, 6.66], [0.0, 0.08, 7.23], [1.48, 2.86, 7.25], [2.96, 4.23, 7.62], [1.48, 2.61, 9.17], [1.48, 0.84, 9.67], [5.92, 3.85, 9.6], [1.48, 5.04, 10.14], [0.0, 3.35, 11.54], [0.0, 1.58, 12.07], [1.48, 4.57, 12.07], [2.96, 5.78, 12.6], [1.48, 4.09, 14.0], [1.48, 2.31, 14.53], [0.0, 5.3, 14.53], [1.48, 0.54, 15.06], [0.0, 4.82, 16.45], [0.0, 3.04, 16.98], [1.48, 0.06, 16.98], [2.96, 1.27, 17.51], [1.48, 5.55, 18.91], [1.48, 3.78, 19.44], [0.0, 0.79, 19.44], [1.48, 2.0, 19.97], [0.0, 0.31, 21.37], [0.0, 4.51, 21.9], [1.48, 1.52, 21.9], [2.96, 2.73, 22.4], [1.49, 1.06, 23.83], [1.5, 5.25, 24.31], [5.92, 2.3, 24.35], [1.5, 3.47, 24.83], [5.91, 1.9, 26.29], [5.9, 0.08, 26.52], [1.5, 3.11, 26.84], [2.97, 4.27, 27.09], [2.96, 1.85, 6.66], [2.96, 0.08, 7.23], [4.44, 2.86, 7.25], [0.0, 4.23, 7.62], [4.44, 2.61, 9.17], [4.44, 0.84, 9.67], [2.96, 3.85, 9.6], [4.44, 5.04, 10.14], [2.96, 3.35, 11.54], [2.96, 1.58, 12.07], [4.44, 4.57, 12.07], [5.92, 5.78, 12.6], [4.44, 4.09, 14.0], [4.44, 2.31, 14.53], [2.96, 5.3, 14.53], [4.44, 0.54, 15.06], [2.96, 4.82, 16.45], [2.96, 3.04, 16.98], [4.44, 0.06, 16.98], [5.92, 1.27, 17.51], [4.44, 5.55, 18.91], [4.44, 3.78, 19.44], [2.96, 0.79, 19.44], [4.44, 2.0, 19.97], [2.96, 0.31, 21.37], [2.96, 4.51, 21.9], [4.44, 1.52, 21.9], [0.0, 2.73, 22.41], [4.43, 1.05, 23.82], [4.43, 5.24, 24.3], [2.96, 2.29, 24.34], [4.43, 3.47, 24.82], [2.97, 1.79, 26.4], [2.99, 5.95, 26.52], [4.42, 3.09, 26.84], [5.91, 4.33, 27.12], [0.15, 1.55, 46.9], [2.8, 4.54, 46.9], [0.43, 4.05, 47.1], [2.52, 1.06, 47.09], [4.22, 2.98, 45.4], [4.65, 5.97, 45.4], [2.98, 1.32, 45.15], [5.89, 4.31, 45.15], [1.67, 5.55, 44.83], [1.29, 2.56, 44.84], [0.02, 1.11, 43.07], [2.94, 4.1, 43.07], [5.49, 4.36, 43.1], [3.39, 1.37, 43.1], [1.33, 2.61, 41.38], [1.63, 5.59, 41.38], [5.92, 4.26, 41.1], [2.96, 1.27, 41.1], [4.59, 5.91, 40.82], [4.28, 2.92, 40.82], [5.9, 1.42, 39.09], [2.98, 4.41, 39.09], [0.42, 4.15, 39.09], [2.54, 1.16, 39.09], [4.28, 2.92, 37.37], [4.59, 5.91, 37.37], [2.96, 1.27, 37.09], [5.92, 4.26, 37.09], [1.63, 5.6, 36.8], [1.33, 2.61, 36.8], [0.02, 1.12, 35.08], [2.94, 4.11, 35.08], [5.5, 4.36, 35.08], [3.38, 1.37, 35.08], [1.33, 2.63, 33.42], [1.62, 5.63, 33.17], [5.88, 4.23, 33.09], [2.98, 1.28, 33.08], [4.59, 5.93, 32.78], [4.24, 2.97, 32.93], [5.91, 1.37, 30.98], [2.88, 4.24, 31.04], [0.26, 3.85, 31.09], [2.74, 1.62, 31.03], [4.44, 2.7, 28.88], [4.4, 5.74, 29.56], [2.9, 1.24, 29.12], [5.87, 4.41, 29.2], [1.43, 5.77, 29.42], [1.45, 2.69, 28.76]], "relaxed_positions_A": [[5.92, 1.85, 6.66], [0.0, 0.08, 7.23], [1.48, 2.86, 7.25], [2.96, 4.23, 7.62], [1.48, 2.61, 9.17], [1.48, 0.84, 9.67], [5.92, 3.85, 9.6], [1.48, 5.04, 10.14], [0.0, 3.35, 11.54], [0.0, 1.58, 12.07], [1.48, 4.57, 12.07], [2.96, 5.78, 12.6], [1.48, 4.09, 14.0], [1.48, 2.31, 14.53], [0.0, 5.3, 14.53], [1.48, 0.54, 15.06], [0.0, 4.82, 16.45], [0.0, 3.04, 16.98], [1.48, 0.06, 16.98], [2.96, 1.27, 17.51], [1.48, 5.55, 18.91], [1.48, 3.78, 19.44], [0.0, 0.79, 19.44], [1.48, 2.0, 19.97], [0.0, 0.31, 21.37], [0.0, 4.51, 21.9], [1.48, 1.52, 21.9], [2.96, 2.73, 22.4], [1.49, 1.06, 23.83], [1.49, 5.24, 24.3], [5.92, 2.3, 24.35], [1.49, 3.47, 24.83], [5.91, 1.9, 26.29], [5.9, 0.09, 26.53], [1.5, 3.11, 26.83], [2.98, 4.27, 27.08], [2.96, 1.85, 6.66], [2.96, 0.08, 7.23], [4.44, 2.86, 7.25], [0.0, 4.23, 7.62], [4.44, 2.61, 9.17], [4.44, 0.84, 9.67], [2.96, 3.85, 9.6], [4.44, 5.04, 10.14], [2.96, 3.35, 11.54], [2.96, 1.58, 12.07], [4.44, 4.57, 12.07], [5.92, 5.78, 12.6], [4.44, 4.09, 14.0], [4.44, 2.31, 14.53], [2.96, 5.3, 14.53], [4.44, 0.54, 15.06], [2.96, 4.82, 16.45], [2.96, 3.04, 16.98], [4.44, 0.06, 16.98], [5.92, 1.27, 17.51], [4.44, 5.55, 18.91], [4.44, 3.78, 19.44], [2.96, 0.79, 19.44], [4.44, 2.0, 19.97], [2.96, 0.31, 21.37], [2.96, 4.51, 21.9], [4.44, 1.52, 21.9], [0.0, 2.73, 22.41], [4.43, 1.05, 23.83], [4.43, 5.24, 24.29], [2.96, 2.29, 24.33], [4.43, 3.47, 24.82], [2.97, 1.79, 26.4], [2.98, 5.95, 26.52], [4.42, 3.09, 26.83], [5.91, 4.33, 27.11], [0.15, 1.55, 46.89], [2.8, 4.54, 46.88], [0.43, 4.05, 47.08], [2.52, 1.07, 47.08], [4.22, 2.99, 45.38], [4.65, 5.98, 45.39], [2.97, 1.32, 45.13], [5.89, 4.31, 45.14], [1.66, 5.55, 44.82], [1.28, 2.57, 44.82], [0.02, 1.11, 43.06], [2.93, 4.1, 43.06], [5.49, 4.36, 43.08], [3.39, 1.37, 43.08], [1.33, 2.61, 41.37], [1.63, 5.6, 41.36], [5.91, 4.26, 41.08], [2.96, 1.27, 41.08], [4.59, 5.91, 40.8], [4.28, 2.92, 40.8], [5.89, 1.42, 39.08], [2.98, 4.41, 39.08], [0.41, 4.15, 39.08], [2.54, 1.17, 39.08], [4.28, 2.92, 37.35], [4.59, 5.91, 37.35], [2.95, 1.27, 37.07], [5.91, 4.26, 37.07], [1.63, 5.6, 36.78], [1.32, 2.61, 36.78], [0.02, 1.13, 35.06], [2.93, 4.11, 35.06], [5.5, 4.37, 35.06], [3.37, 1.38, 35.06], [1.33, 2.64, 33.41], [1.61, 5.64, 33.15], [5.88, 4.23, 33.07], [2.98, 1.29, 33.06], [4.58, 5.94, 32.76], [4.24, 2.98, 32.92], [5.92, 1.38, 30.96], [2.88, 4.24, 31.02], [0.26, 3.86, 31.07], [2.73, 1.64, 31.02], [4.44, 2.71, 28.88], [4.4, 5.76, 29.55], [2.91, 1.25, 29.1], [5.87, 4.42, 29.18], [1.44, 5.78, 29.41], [1.45, 2.7, 28.76]], "largest_force_eV_per_A": 0.01}, "notes_on_the_results": {"warnings": ["In the slab of SrHfO₃, the elements' potentials have shifted from the bulk's by amounts that differ by 0.31 eV, and their mean places its edges."]}, "run_times": ["structure search with the learned potential PET-MAD and D3 (122 atoms): 285 s on 16 vCPUs (AMD EPYC).", "r²SCAN+rVV10 potentials and edges of a bulk crystal in our DFT code, 2 runs (4 to 20 atoms): 4 to 13 s each on 16 vCPUs (AMD EPYC).", "HSE06 band edges of a bulk crystal in our DFT code (4 atoms): 13 s on 16 vCPUs (Intel Xeon).", "HSE06 band edges of a bulk crystal in our DFT code (20 atoms): 32 s on 60 vCPUs (AMD EPYC).", "r²SCAN+rVV10 relaxation of a slab in our DFT code, 5 runs (50 to 122 atoms): 81 to 1,125 s each on 16 vCPUs (AMD EPYC, Intel Xeon).", "r²SCAN+rVV10 single point of a slab in our DFT code, 5 runs (50 to 122 atoms): 35 to 358 s each on 16 vCPUs (AMD EPYC, Intel Xeon)."]}